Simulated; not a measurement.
{"series": "Adsorption of HBr on NHx-ended nitrides, beyond DFT", "what_changes": "the nitride", "about": "These values are gathered from the members' own records, and the series may have further members that aren't given here. A pair of members is compared in the methods that have both. The methods disagree on it if two put it in opposite orders, each by more than any stated margin, and it's otherwise too close to tell if one is within that margin. Signs are counted likewise. A percentage is null where the mean size is within the margin. Agreement between methods doesn't show that they're right.", "quantities": [{"quantity": "adsorption energy, in eV", "methods_and_checks": ["Plane-wave PAW DFT, with one adsorbate in a periodic slab's cell. A learned potential proposed the poses, r²SCAN+rVV10 relaxed the best, and the other functionals took its lowest structure, which they relaxed again on metals and left as it was elsewhere, so another form may be lower in them. Each value is for the lowest structure found in which the adsorbate stays whole, counted from the clean slab and the free adsorbate, and is negative for binding. A member that reacted in every start, or in effect in its lowest structure, is missing. Reactions weren't searched for and no barrier was calculated, so a member with no remark on a lower product may be only metastable too. Members can also differ in their cell, as each one's coverage shows, and unlike surfaces in their slab's thickness and in how fully they're ended. The methods beyond DFT are single points on r²SCAN+rVV10's structures. The RPA takes the whole slab and PBEsol's orbitals, and rSE adds renormalised single excitations. A CCSD(T)-corrected value is RPA+rSE's on the slab, or failing that r²SCAN+rVV10's, plus CCSD(T)'s difference from it on a capped cluster."], "members": [{"member": "β-Si₃N₄(0001) with 6.0 NH₂ and 6.0 NH per nm²", "note": "0.7 per nm²; no bond to the surface; the search also met a lower product of a reaction, at -1.22 eV in r²SCAN+rVV10; in r²SCAN+rVV10 its class is unchecked against measurements; in CCSD(T) its class is unchecked against measurements", "CCSD(T)-corrected": -0.17, "RPA+rSE": -0.18, "RPA": -0.12, "r²SCAN+rVV10": -0.19, "rev-vdW-DF2": -0.17, "RPBE-D3": -0.2, "HSE06-D3": -0.23, "ωB97M-V": -0.2}, {"member": "TiN(111), with a full layer of NH in the places of the next N", "note": "1.1 per nm²; no bond to the surface; the search also met a lower product of a reaction, at -1.00 eV in r²SCAN+rVV10; in r²SCAN+rVV10 its class is unchecked against measurements; its own record has a doubt; in RPA its class is unchecked against measurements. ", "RPA": -0.14, "r²SCAN+rVV10": -0.2, "rev-vdW-DF2": -0.18, "vdW-DF2": -0.2}], "agreement": {"margin": 0.05, "all methods": {"on_each_member's_sign": {"agree": 2, "disagree": 0}, "on_each_pair's_order": {"agree": 0, "disagree": 0, "too_close_to_tell": 1}}, "r²SCAN+rVV10 against RPA": {"on_each_member's_sign": {"agree": 2, "disagree": 0}, "on_each_pair's_order": {"agree": 0, "disagree": 0, "too_close_to_tell": 1}, "mean_difference": -0.065, "mean_absolute_difference_as_percent_of_the_mean_size": 50.0, "mean_absolute_difference_in_changes_between_members_as_percent_of_their_mean_size": null}, "rev-vdW-DF2 against RPA": {"on_each_member's_sign": {"agree": 2, "disagree": 0}, "on_each_pair's_order": {"agree": 0, "disagree": 0, "too_close_to_tell": 1}, "mean_difference": -0.045, "mean_absolute_difference_as_percent_of_the_mean_size": 34.6, "mean_absolute_difference_in_changes_between_members_as_percent_of_their_mean_size": null}}}]}